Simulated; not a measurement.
{"formula": "Fr2MnVS4", "space_group": "C2/c", "property": "magnetic ground state among collinear orders", "method": {"name": "r²SCAN+rVV10", "program": "dft", "known_error": "On insulators without a U in our tests, it told rightly whether a magnet has a net moment or is an antiferromagnet in 124 of 135, missed measured ordered moments by 0.4 μB on average, and gave an order to 9 of 22 that really have none."}, "notes": ["The moments are spins alone, and a site's is that within a sphere whose radius is about 0.4 of its atom's shortest bond.", "The values with spin–orbit coupling rest on a further run, with no atom moved and the spins started along c. All the others leave it out.", "Nearly all the compounds of Fr from which the hull is built are copies of like elements' compounds, so a missing competing phase is likelier than usual.", "Without a U, the gap in r²SCAN+rVV10 of a compound with moments on an open d shell can be several times too narrow."], "caution": "Some of these results are doubtful; see the notes after them.", "structure": {"cell": {"a": 13.777, "b": 5.591, "c": 14.335, "beta": 117.6}, "sites": [["Fr", "8f", 0.1543, 0.2338, 0.076], ["Mn", "4e", 0, 0.005, 0.25], ["V", "4e", 0, 0.5044, 0.25], ["S", "8f", 0.0883, 0.2656, 0.6885], ["S", "8f", 0.1168, 0.2802, 0.3791]], "relaxed_in": "r²SCAN+rVV10", "starting_structure": "a guess, made by putting other elements into another crystal's structure, with its cell estimated from like compounds, by learned potentials and a fit to DFT's volumes"}, "values": {"magnetic_order": "antiferromagnetic", "kind_of_order_is_decided_in_this_method": false, "net_moment_μB_per_formula_unit": 0.0, "site_moments_μB": {"Mn": [3.86, -3.86], "V": [0.47, -0.47]}, "with_spin_orbit": {"sizes_of_spin_moments_μB": {"Mn": 3.86, "V": 0.47}}, "without_it_on_the_same_k_points": {"sizes_of_spin_moments_μB": {"Mn": 3.86, "V": 0.46}}, "list_of_orders_from_another_structure_or_filling": [{"order": "spins opposed in none of the Mn–Mn pairs at 5.67 Å, half at 7.29 Å and all at 7.50 Å", "energy_meV_per_magnetic_atom": -0.9}, {"order": "parallel spins on Mn with V opposed", "energy_meV_per_magnetic_atom": 0}, {"order": "spins opposed in none of the Mn–Mn pairs at 5.67 Å, half at 7.29 Å and none at 7.50 Å", "energy_meV_per_magnetic_atom": 0.3}, {"order": "the ground state's order (spins opposed in none of the Mn–Mn pairs at 5.67 Å, all at 7.29 Å and none at 7.50 Å)", "energy_meV_per_magnetic_atom": 0.7}, {"order": "spins opposed in all of the Mn–Mn pairs at 5.67 Å, 3/4 at 7.29 Å and half at 7.50 Å (0.6 μB on V)", "energy_meV_per_magnetic_atom": 36}]}, "ground_state": {"method": "r²SCAN+rVV10", "program": "dft", "energy_above_hull_meV_per_atom": 14}, "notes_on_the_results": {"notes": ["The lowest orders lie so close that the rougher and the final runs rank them differently, so the kind of order isn't decided.", "By their coarse meshes of k-points, the list's energies can be several meV off.", "The runs in the list of orders had another structure, spin state or filling of the orbitals than the ground state, so their energies don't measure the coupling of its spins.", "The crystal's relaxation began in space group Fddd with 16 atoms in the primitive cell, and didn't keep that symmetry.", "Spins are parallel out to 5.59 Å, and opposed in all of the Mn–Mn pairs at 7.17 Å and in none at 7.43 Å. The spins form alternating (001) layers, 6.4 Å apart.", "This is the lowest state found from 20 collinear starts. The list's distances and energies, per Mn, are from rougher runs with fewer k-points, on one structure from earlier in the search, far from the final one. With the two compared states relaxed and with the full k-points, this state lies 1.1 meV per Mn below the state whose large Mn spins are parallel. The order that is lowest in the list ends 57 meV per Mn above this one. It seems to lack the change of structure that this one has. So that difference may be no coupling of the spins, and the pattern of the opposed spins is in doubt. The list leaves out further states, from +36 up.", "Parallel spins gain 56 meV per Mn by a distortion that changes the crystal's symmetry, to which an opposed order led, and the comparison allows for that."]}}